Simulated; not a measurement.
{"formula": "V5GaSi2", "space_group": "I4/mcm", "property": "orbital make-up of the electronic states", "method": {"name": "r²SCAN, with Löwdin's projections of the states", "program": "our DFT code", "known_error": "In our tests on 61 crystals, our DFT code and VASP agreed within 0.05 eV on a centre and 1 point on a share nine times in ten, but another choice of orbitals often changes a share by 10 to 60% of itself, and typically moves a centre by 0.1 eV, or by 0.3 for an early metal's d and 0.7 for a metal's p."}, "notes": ["Our DFT code projects the states on free atoms' orbitals, made orthogonal by Löwdin's method, and our own script averages over energy, so counts and shares are approximate.", "A shell's centre is the mean energy of the middle 80% of its filled states, over all its element's atoms, and its marks are the means around their 10% and 90% points. Its count includes its share of the bonds, so a formally empty shell has one too.", "Energies are from the Fermi level, and states are counted down to −17 eV. A shell may have gaps between its marks, so its centre is a mean and needn't be a level. Weight in a distant band can pull a mark far out, and the centre too.", "Densities of states are of both spins, and are converged to about 5%, except beside narrow peaks and in dips. Those at the Fermi level are averaged over about 0.1 eV, so beside a steep edge they take in its tail.", "The rest of the states lies in shells that aren't named, such as most elements' outer s, or in no orbital, as between the atoms. Most metals' empty p shells aren't projected on, so their neighbours' counts and shares take in part of that weight."], "caution": "The crystal's structure or ground state is in some doubt; see the notes after the results.", "values": {"filled_shells": {"V 3d": {"electrons_per_atom": 4.0, "centre_eV": -1.68, "lower_mark_eV": -4.3, "upper_mark_eV": -0.4}, "Si 3p": {"electrons_per_atom": 3.1, "centre_eV": -3.47, "lower_mark_eV": -5.5, "upper_mark_eV": -1.7}, "Ga 4s": {"electrons_per_atom": 1.1, "centre_eV": -7.36, "lower_mark_eV": -10.1, "upper_mark_eV": -3.0}, "Ga 4p": {"electrons_per_atom": 2.6, "centre_eV": -3.46, "lower_mark_eV": -8.1, "upper_mark_eV": -1.2}}, "states_at_the_fermi_level_per_eV_per_atom": 0.76, "mean_states_per_eV_per_atom_in_ranges_from_the_fermi_level": {"−1.5 to 0 eV": 0.98, "−0.3 to 0 eV": 0.86, "0 to 0.3 eV": 0.57, "0 to 1.5 eV": 0.76}, "shares_at_the_fermi_level_percent": {"V 3d": 88, "Si 3p": 3, "Ga 4p": 2, "the rest": 7}, "states_at_the_fermi_level_per_eV_per_atom_of_its_element": {"V 3d": 1.07, "Si 3p": 0.082, "Ga 4s": 0.008, "Ga 4p": 0.15}}, "structure": {"cell": {"a": 9.448, "c": 4.766}, "sites": [["V", "4b", 0, 0.5, 0.25], ["V", "16k", 0.0777, 0.2319, 0], ["Si", "8h", 0.1643, 0.6643, 0], ["Ga", "4a", 0, 0, 0.25]], "relaxed_in": "r²SCAN", "starting_structure": "a guess, made by putting other elements into a structure that a learned potential had relaxed, and scaling its cell"}, "ground_state": {"method": "r²SCAN", "program": "our DFT code", "energy_above_hull_meV_per_atom": 14, "magnetic_order": "antiferromagnetic"}, "notes_on_the_results": {"notes": ["Within 1.5 eV of the Fermi level the density of states, per eV and atom and averaged over about 0.1 eV, is highest (1.36) at −1.00 eV. It stays above half of that from −2.83 to −0.43 eV, which reaches beyond those 1.5 eV. Within 1.5 eV of the Fermi level it is lowest (0.49) at +0.20 eV.", "The remaining notes are on the crystal's structure and ground state.", "DFT often gives a metal weak moments that the real one lacks, so this one's may not be real."]}, "run_times": {"this_property": ["Our DFT code, r²SCAN single point with density of states (16 atoms, 8×8×8 k-mesh, 16×16×16 k-mesh for the density of states, spin-polarised): 4.2 min on 16 vCPUs (Intel Xeon)."]}}